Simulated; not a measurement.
{"formula": "Tc2SeS3", "space_group": "P-1", "property": "orbital make-up of the electronic states", "method": {"name": "r²SCAN+rVV10, with Löwdin's projections of the states", "program": "our DFT code", "known_error": "In our tests on 61 crystals, our DFT code and VASP agreed within 0.05 eV on a centre and 1 point on a share nine times in ten, but another choice of orbitals often changes a share by 10 to 60% of itself, and typically moves a centre by 0.1 eV, or by 0.3 for an early metal's d and 0.7 for a metal's p."}, "notes": ["Our DFT code projects the states on free atoms' orbitals, made orthogonal by Löwdin's method, and our own script averages over energy, so counts and shares are approximate.", "A shell's centre is the mean energy of the middle 80% of its filled states, over all its element's atoms, and its marks are the means around their 10% and 90% points. Its count includes its share of the bonds, so a formally empty shell has one too.", "Energies are from the valence-band top, and states are counted down to −12 eV, or −17 for Se 4p and S 3p. A shell may have gaps between its marks, so its centre is a mean and needn't be a level. Weight in a distant band can pull a mark far out, and the centre too.", "The shares of the highest filled and the lowest empty state are means over any states that are degenerate with them. Those within 0.3 eV can differ, since a flatter band nearby can outweigh that state.", "The rest of the states lies in shells that aren't named, such as most elements' outer s, or in no orbital, as between the atoms. Most metals' empty p shells aren't projected on, so their neighbours' counts and shares take in part of that weight.", "These states are calculated without spin–orbit coupling, which would split Se 4p."], "caution": "The crystal's structure or ground state is in some doubt; see the notes after the results.", "values": {"filled_shells": {"Tc 4d": {"electrons_per_atom": 5.7, "centre_eV": -3.08, "lower_mark_eV": -5.7, "upper_mark_eV": -0.8}, "Se 4p": {"electrons_per_atom": 4.3, "centre_eV": -2.67, "lower_mark_eV": -5.6, "upper_mark_eV": -0.7}, "S 3p": {"electrons_per_atom": 4.3, "centre_eV": -3.8, "lower_mark_eV": -6.0, "upper_mark_eV": -1.1}}, "shares_within_0.3_eV_of_the_valence_band_top_percent": {"S 3p": 43, "Tc 4d": 27, "Se 4p": 26, "the rest": 3}, "shares_within_0.3_eV_of_the_conduction_band_bottom_percent": {"Tc 4d": 69, "S 3p": 24, "Se 4p": 3, "the rest": 4}, "shares_of_the_highest_filled_state_percent": {"S 3p": 46, "Tc 4d": 26, "Se 4p": 25, "the rest": 3}, "shares_of_the_lowest_empty_state_percent": {"Tc 4d": 52, "S 3p": 42, "Se 4p": 2, "the rest": 4}}, "structure": {"cell": {"a": 6.423, "b": 6.57, "c": 6.418, "alpha": 91.08, "beta": 104.39, "gamma": 118.91}, "sites": [["Tc", "2i", 0.0117, 0.2076, 0.0022], ["Tc", "2i", 0.4368, 0.1875, 0.0067], ["Se", "2i", 0.2528, 0.6305, 0.2172], ["S", "2i", 0.2346, 0.8532, 0.7532], ["S", "2i", 0.2402, 0.1106, 0.2806], ["S", "2i", 0.278, 0.3943, 0.7868]], "relaxed_in": "r²SCAN+rVV10", "starting_structure": "a guess, made by putting other elements into another crystal's structure, and relaxing or resizing it with learned potentials"}, "ground_state": {"method": "r²SCAN+rVV10", "program": "our DFT code", "energy_above_hull_meV_per_atom": 5, "magnetic_order": "none"}, "notes_on_the_results": {"notes": ["The remaining notes are on the crystal's structure and ground state.", "At its size, the gap in r²SCAN+rVV10 is typically 20 to 40% too narrow, by our tests, and can be under half the real one."]}, "run_times": {"this_property": ["Our DFT code, r²SCAN+rVV10 single point with density of states (12 atoms, 150 k-points, 990-point k-mesh for the density of states): 59 s on 16 vCPUs (Intel Xeon)."]}}